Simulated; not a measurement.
{"material": "P4/nmm BiOCl(001) on Pa-3 MgTe₂(110)", "family": "junctions of semiconductors and insulators", "design": {"substrate": "MgTe2", "film": "BiOCl", "fit": 1}, "method": "One abrupt interface between two stoichiometric slabs in vacuum, at 0 K, with the film strained to the substrate. Indices are on the axes of each space group's standard setting. Each crystal was relaxed beforehand in r²SCAN+rVV10 in VASP. The learned potential PET-MAD ranked its faces and endings, and with D3 chose the arrangement, and but for magnetic metals and some other magnets set the film's thinning and inner displacements and each slab's far face, which DFT holds as they are. r²SCAN+rVV10 in our DFT code (PAW, 480 eV, dipole correction) relaxed up to 6 Å on each side of the interface, and the same atoms of each slab alone, for up to three pairs of endings. The values are those of the pair with the highest work of separation less the cost of its two cuts, which is the potential's less what the bare slabs gain in DFT. Band edges are those of the unstrained bulk crystals in HSE06, plus any spin–orbit shift, lined up by the atoms' potentials in each slab's middle, and followed to the interface along any field there. The spin–orbit shifts of BiOCl are HSE06's own, on that build. They're how far the whole zone's edges move, against the mean potential, when the coupling is turned on. The spin–orbit shifts of MgTe₂ are from r²SCAN in VASP.", "check_against_measurements": {"summary": "The valence offsets were compared with published measurements on 103 pairs, whatever face was measured, and the conduction offsets on 40, many of them derived from measured gaps. They were 0.91 and 0.93 eV off (root mean square). Half of the valence offsets were within 0.38 eV, but 19 missed by over 1 eV, and the worst by 3.9 eV. Sorted afterwards, those with a face that is said to be made neutral by a partly filled plane, or with a warning of a field, did no better than predicting no change, and those with a gap of over 6 eV were about 1.2 eV off. The work and the dipole are unchecked. About a fifth of the library was added after this comparison: most of its magnets, ordered alloys and semimetals, every crystal of over 24 atoms, and those with Pr, Nd or a noble gas.", "properties": {"valence offset": {"bar": "missed, with a mean error in a change of 0.92 eV, against a bar of 0.35 and 1.76 for predicting no change", "least_change_taken_as_resolved": "0.95 eV"}, "conduction offset": {"bar": "missed, with a mean error in a change of 0.70 eV, against a bar of 0.35 and 1.42 for predicting no change", "least_change_taken_as_resolved": "0.95 eV"}}}, "warnings": ["Nothing tests how far the two crystals would react in time, or whether this interface could be grown. Other faces, endings or oxygen contents can give very different values."], "caution": "Some of these results are doubtful; see the notes after them.", "substrate": {"formula": "MgTe2", "space_group": "Pa-3", "lattice_lengths_A": [7.043, 7.043, 7.043], "face": "(110)", "cells_in_the_ending": 1, "outer_planes_before_relaxing": "Te, Mg₂Te₂ at 1.1 Å, Te₂ at 2.4 Å (the cut goes through a plane of Te₂, and leaves it partly filled, with Te)", "on_the_relaxed_bare_face": "each element's outermost atom lies at a depth of 0.0 Å for Te and 1.5 Å for Mg", "hse06_gap_eV": 1.74, "r2scan_rvv10_gap_without_spin_orbit_coupling_eV": 1.33, "spin_orbit_coupling_included": true, "bare_ionisation_energy_eV": 5.43, "bare_electron_affinity_eV": 3.69}, "film": {"formula": "BiOCl", "space_group": "P4/nmm", "lattice_lengths_A": [3.893, 3.893, 7.352], "face": "(001)", "cells_in_the_ending": 1, "outer_planes_before_relaxing": "Cl, Bi at 1.3 Å, O₂ at 2.6 Å", "on_the_relaxed_bare_face": "each element's outermost atom lies at a depth of 0.0 Å for Cl, 1.4 Å for Bi and 2.6 Å for O", "note": "The lattice lengths are the unstrained crystal's, and the bare levels the strained film's.", "hse06_gap_eV": 3.24, "r2scan_rvv10_gap_without_spin_orbit_coupling_eV": 3.0, "spin_orbit_coupling_included": true, "bare_ionisation_energy_eV": 8.25, "bare_electron_affinity_eV": 5.01}, "fit": "9 cells of BiOCl(001) on 2 of MgTe₂(110), with [100] along [1-11], in 140.3 Å² and 270 atoms; the film is strained by +4.5% and −1.5% in the plane and −1.7% along its normal", "values": {"valence_offset_eV": -2.98, "conduction_offset_eV": -1.48, "work_of_separation_J_per_m2": 0.32, "shortest_distance_across_A": 2.42, "interface_dipole_eV": -0.16, "alignment": "staggered (type II), with the lower conduction edge in BiOCl and the higher valence edge in MgTe₂"}, "standard_errors": {}, "definitions": {"valence_offset_eV": "The film's valence edge less the substrate's.", "conduction_offset_eV": "The film's conduction edge less the substrate's.", "work_of_separation_J_per_m2": "The energy to part the interface into two relaxed slabs, with the film still strained.", "shortest_distance_across_A": "The shortest distance between an atom of the substrate and one of the film.", "interface_dipole_eV": "How far joining raises the film's levels against the substrate's, from where a common vacuum level puts them."}, "search": ["the learned potential PET-MAD, with D3's dispersion, relaxed 32 placings, and has a work of separation of 0.42 J/m² for this one", "MgTe₂ ends, before relaxing and in one cell of its face, in Te, Mg₂Te₂ at 1.1 Å, Te₂ at 2.4 Å (the cut goes through a plane of Te₂, and leaves it partly filled, with Te)", "BiOCl ends, before relaxing and in one cell of its face, in Cl, Bi at 1.3 Å, O₂ at 2.6 Å"], "other_endings": [], "bonding": "shortest distance across 2.42 Å (Cl–Mg, the film's atom first); contacts within 1.17 times their covalent radii and 0.7 Å of both atoms' shortest: Cl–Mg 3.6 per nm² at 2.42–2.72 Å, Bi–Te 1.4 per nm² at 3.26–3.30 Å", "structure": {"cell_A": [[7.043, 9.96, 0.0], [-7.043, 9.96, 0.0], [0.0, 0.0, 57.6]], "symbols": "Te Mg Mg Te Te Te Te Mg Mg Te Te Te Te Mg Mg Te Te Te Te Mg Mg Te Te Te Te Mg Mg Te Te Te Te Mg Mg Te Te Te Te Mg Mg Te Te Te Te Mg Mg Te Te Te Te Mg Mg Te Te Te Te Mg Mg Te Te Te Te Mg Mg Te Te Te Te Mg Mg Te Te Te Te Mg Mg Te Te Te Te Mg Mg Te Te Te Te Mg Mg Te Te Te Te Mg Mg Te Te Te Te Mg Mg Te Te Te Te Mg Mg Te Te Te Cl Bi O O Bi Cl Cl Bi O O Bi Cl Cl Bi O O Bi Cl Cl Bi O O Bi Cl Cl Bi O O Bi Cl Cl Bi O O Bi Cl Cl Bi O O Bi Cl Cl Bi O O Bi Cl Cl Bi O O Bi Cl Cl Bi O O Bi Cl Cl Bi O O Bi Cl Cl Bi O O Bi Cl Cl Bi O O Bi Cl Cl Bi O O Bi Cl Cl Bi O O Bi Cl Cl Bi O O Bi Cl Cl Bi O O Bi Cl Cl Bi O O Bi Cl Cl Bi O O Bi Cl Cl Bi O O Bi Cl Cl Bi O O Bi Cl Cl Bi O O Bi Cl Cl Bi O O Bi Cl Cl Bi O O Bi Cl Cl Bi O O Bi Cl Cl Bi O O Bi Cl Cl Bi O O Bi Cl", "substrate_atoms": 108, "positions_from_the_learned_potential_A": [[-2.36, 14.88, 7.17], [6.94, 10.07, 8.8], [-0.02, 5.01, 8.72], [-4.45, 11.05, 8.33], [4.37, 8.89, 8.25], [2.85, 5.05, 9.27], [-0.87, 12.56, 9.81], [3.57, 7.52, 10.74], [-3.66, 12.44, 10.8], [-0.81, 16.35, 11.0], [0.88, 8.56, 10.93], [0.77, 2.49, 12.06], [-2.75, 9.98, 12.2], [0.0, 4.98, 13.35], [0.0, 0.0, 13.35], [2.72, 6.11, 13.35], [-2.72, 13.81, 13.35], [-4.32, 9.96, 14.48], [-0.8, 17.43, 14.71], [-3.52, 12.45, 15.84], [3.52, 7.47, 15.84], [-0.8, 11.32, 15.84], [0.8, 3.62, 15.84], [0.8, 7.47, 16.97], [-2.72, 14.94, 17.2], [0.0, 0.0, 18.33], [0.0, 4.98, 18.33], [-4.32, 11.09, 18.33], [4.32, 8.83, 18.33], [2.72, 4.98, 19.46], [-0.8, 12.45, 19.7], [3.52, 7.47, 20.82], [-3.52, 12.45, 20.82], [-0.8, 16.3, 20.82], [0.8, 8.6, 20.82], [0.8, 2.49, 21.95], [-2.72, 9.96, 22.19], [0.0, 4.98, 23.31], [0.0, 0.0, 23.31], [2.72, 6.11, 23.31], [-2.72, 13.81, 23.31], [-4.31, 9.98, 24.46], [-0.72, 17.41, 24.65], [-3.5, 12.47, 25.73], [3.54, 7.51, 25.77], [-0.79, 11.32, 25.69], [0.76, 3.6, 25.7], [0.78, 7.53, 27.0], [-2.63, 14.96, 26.93], [0.12, 19.7, 28.23], [0.08, 5.01, 28.1], [-4.48, 11.18, 28.01], [4.48, 8.8, 28.12], [2.7, 4.97, 29.02], [-2.36, 4.92, 7.17], [-0.1, 10.07, 8.8], [-0.02, 14.97, 8.72], [2.59, 11.05, 8.33], [-2.68, 8.89, 8.25], [2.85, 15.01, 9.27], [-0.87, 2.6, 9.81], [-3.47, 7.52, 10.74], [3.38, 12.44, 10.8], [-0.81, 6.39, 11.0], [0.88, 18.52, 10.93], [0.77, 12.45, 12.06], [4.3, 9.98, 12.2], [0.0, 14.94, 13.35], [0.0, 9.96, 13.35], [2.72, 16.07, 13.35], [4.32, 13.81, 13.35], [2.72, 9.96, 14.48], [-0.8, 7.47, 14.71], [3.52, 12.45, 15.84], [-3.52, 7.47, 15.84], [-0.8, 1.36, 15.84], [0.8, 13.58, 15.84], [0.8, 17.43, 16.97], [-2.72, 4.98, 17.2], [0.0, 9.96, 18.33], [0.0, 14.94, 18.33], [2.72, 11.09, 18.33], [-2.72, 8.83, 18.33], [2.72, 14.94, 19.46], [-0.8, 2.49, 19.7], [-3.52, 7.47, 20.82], [3.52, 12.45, 20.82], [-0.8, 6.34, 20.82], [0.8, 18.56, 20.82], [0.8, 12.45, 21.95], [4.32, 9.96, 22.19], [0.0, 14.94, 23.31], [0.0, 9.96, 23.31], [2.72, 16.07, 23.31], [-2.72, 3.85, 23.31], [2.71, 9.96, 24.43], [-0.84, 7.48, 24.72], [3.52, 12.41, 25.93], [-3.49, 7.52, 25.92], [-0.84, 1.33, 25.89], [0.83, 13.56, 25.71], [0.83, 17.24, 26.94], [-2.74, 4.93, 27.42], [-0.12, 10.23, 28.28], [-0.1, 14.73, 28.28], [2.76, 10.96, 28.38], [-2.81, 9.03, 28.31], [2.51, 14.34, 29.48], [0.94, 1.77, 50.43], [0.55, 4.54, 49.08], [2.11, 3.43, 47.82], [-0.63, 2.88, 47.87], [0.94, 1.78, 46.62], [0.54, 4.53, 45.31], [0.93, 1.76, 43.17], [0.54, 4.53, 41.87], [2.11, 3.43, 40.6], [-0.63, 2.87, 40.65], [0.94, 1.77, 39.39], [0.54, 4.53, 38.08], [0.93, 1.76, 35.95], [0.53, 4.52, 34.75], [2.06, 3.43, 33.43], [-0.64, 2.86, 33.48], [0.91, 1.75, 32.26], [0.14, 4.48, 30.64], [-2.19, 3.99, 50.43], [-2.58, 6.75, 49.08], [-1.02, 5.64, 47.82], [3.29, 15.05, 47.87], [-2.19, 3.99, 46.62], [-2.59, 6.75, 45.31], [-2.2, 3.98, 43.17], [-2.59, 6.75, 41.87], [-1.02, 5.64, 40.6], [3.28, 15.05, 40.65], [-2.2, 3.98, 39.39], [-2.59, 6.75, 38.08], [-2.2, 3.98, 35.95], [-2.61, 6.73, 34.71], [-1.02, 5.61, 33.47], [3.25, 15.06, 33.46], [-2.22, 3.99, 32.24], [-2.42, 6.82, 30.98], [1.72, 16.16, 50.43], [-5.71, 8.96, 49.08], [-4.15, 7.86, 47.82], [0.16, 17.27, 47.87], [1.73, 16.16, 46.62], [-5.72, 8.96, 45.31], [1.71, 16.15, 43.17], [-5.72, 8.96, 41.87], [-4.15, 7.85, 40.6], [0.15, 17.26, 40.65], [1.72, 16.15, 39.39], [-5.72, 8.96, 38.08], [1.71, 16.15, 35.95], [-5.74, 8.96, 34.71], [-4.17, 7.88, 33.41], [0.13, 17.28, 33.44], [1.74, 16.18, 32.21], [-6.01, 8.93, 30.56], [5.63, 8.41, 50.43], [5.24, 11.18, 49.08], [6.81, 10.07, 47.82], [4.07, 9.52, 47.87], [5.64, 8.42, 46.62], [5.24, 11.17, 45.31], [5.63, 8.4, 43.17], [5.23, 11.17, 41.87], [6.8, 10.07, 40.6], [4.06, 9.51, 40.65], [5.63, 8.41, 39.39], [5.24, 11.17, 38.08], [5.63, 8.4, 35.95], [5.2, 11.19, 34.69], [6.8, 10.06, 33.41], [4.06, 9.53, 33.48], [5.61, 8.43, 32.22], [5.39, 11.26, 30.82], [2.5, 10.63, 50.43], [2.11, 13.39, 49.08], [3.68, 12.28, 47.82], [0.94, 11.73, 47.87], [2.51, 10.63, 46.62], [2.11, 13.39, 45.31], [2.5, 10.62, 43.17], [2.1, 13.39, 41.87], [3.67, 12.28, 40.6], [0.93, 11.73, 40.65], [2.5, 10.62, 39.39], [2.11, 13.39, 38.08], [2.5, 10.62, 35.95], [2.07, 13.37, 34.67], [3.63, 12.29, 33.39], [0.92, 11.72, 33.46], [2.48, 10.53, 32.24], [-0.68, 12.51, 29.06], [-0.63, 12.84, 50.43], [-1.02, 15.61, 49.08], [0.55, 14.5, 47.82], [-2.19, 13.95, 47.87], [-0.62, 12.84, 46.62], [-1.02, 15.6, 45.31], [-0.63, 12.83, 43.17], [-1.03, 15.6, 41.87], [0.54, 14.49, 40.6], [-2.2, 13.94, 40.65], [-0.63, 12.83, 39.39], [-1.02, 15.6, 38.08], [-0.63, 12.83, 35.95], [-0.99, 15.62, 34.68], [0.56, 14.5, 33.33], [-2.17, 13.94, 33.49], [-0.72, 12.78, 32.26], [-0.89, 15.62, 30.6], [3.29, 5.09, 50.43], [2.89, 7.86, 49.08], [4.46, 6.75, 47.82], [1.72, 6.2, 47.87], [3.29, 5.1, 46.62], [2.89, 7.85, 45.31], [3.28, 5.08, 43.17], [2.89, 7.85, 41.87], [4.45, 6.75, 40.6], [1.72, 6.19, 40.65], [3.28, 5.09, 39.39], [2.89, 7.85, 38.08], [3.28, 5.08, 35.95], [2.88, 7.82, 34.73], [4.48, 6.74, 33.42], [1.7, 6.16, 33.53], [3.29, 5.09, 32.28], [2.79, 7.91, 31.05], [0.16, 7.31, 50.43], [-0.24, 10.07, 49.08], [1.33, 8.96, 47.82], [-1.41, 8.41, 47.87], [0.16, 7.31, 46.62], [-0.24, 10.07, 45.31], [0.15, 7.3, 43.17], [-0.24, 10.07, 41.87], [1.32, 8.96, 40.6], [-1.41, 8.4, 40.65], [0.15, 7.3, 39.39], [-0.24, 10.07, 38.08], [0.15, 7.3, 35.95], [-0.23, 10.07, 34.77], [1.32, 8.98, 33.48], [-1.41, 8.41, 33.52], [0.13, 7.29, 32.31], [-0.18, 9.86, 30.83], [-2.97, 9.52, 50.43], [-3.37, 12.29, 49.08], [-1.8, 11.18, 47.82], [-4.54, 10.63, 47.87], [-2.97, 9.52, 46.62], [-3.37, 12.28, 45.31], [-2.98, 9.51, 43.17], [-3.37, 12.28, 41.87], [-1.81, 11.17, 40.6], [-4.54, 10.62, 40.65], [-2.98, 9.51, 39.39], [-3.37, 12.28, 38.08], [-2.98, 9.51, 35.95], [-3.42, 12.25, 34.71], [-1.79, 11.14, 33.46], [-4.57, 10.58, 33.49], [-2.96, 9.5, 32.26], [-3.32, 12.21, 31.12]], "relaxed_positions_A": [[-2.36, 14.88, 7.17], [6.94, 10.07, 8.8], [-0.02, 5.01, 8.72], [-4.45, 11.05, 8.33], [4.37, 8.89, 8.25], [2.85, 5.05, 9.27], [-0.87, 12.56, 9.81], [3.57, 7.52, 10.74], [-3.66, 12.44, 10.8], [-0.81, 16.35, 11.0], [0.88, 8.56, 10.93], [0.77, 2.49, 12.06], [-2.75, 9.98, 12.2], [0.0, 4.98, 13.35], [0.0, 0.0, 13.35], [2.72, 6.11, 13.35], [-2.72, 13.81, 13.35], [-4.32, 9.96, 14.48], [-0.8, 17.43, 14.71], [-3.52, 12.45, 15.84], [3.52, 7.47, 15.84], [-0.8, 11.32, 15.84], [0.8, 3.62, 15.84], [0.8, 7.47, 16.97], [-2.72, 14.94, 17.2], [0.0, 0.0, 18.33], [0.0, 4.98, 18.33], [-4.32, 11.09, 18.33], [4.32, 8.83, 18.33], [2.72, 4.98, 19.46], [-0.8, 12.45, 19.7], [3.52, 7.47, 20.82], [-3.52, 12.45, 20.82], [-0.8, 16.3, 20.82], [0.8, 8.6, 20.82], [0.8, 2.49, 21.95], [-2.72, 9.96, 22.19], [0.0, 4.98, 23.31], [0.0, 0.0, 23.31], [2.72, 6.11, 23.31], [-2.72, 13.81, 23.31], [-4.32, 9.98, 24.45], [-0.73, 17.41, 24.67], [-3.53, 12.45, 25.75], [3.55, 7.51, 25.79], [-0.8, 11.32, 25.7], [0.74, 3.64, 25.74], [0.75, 7.53, 27.05], [-2.65, 14.95, 26.95], [0.07, 19.76, 27.88], [0.08, 5.0, 28.16], [-4.56, 11.18, 28.11], [4.51, 8.76, 28.21], [2.72, 4.99, 29.06], [-2.36, 4.92, 7.17], [-0.1, 10.07, 8.8], [-0.02, 14.97, 8.72], [2.59, 11.05, 8.33], [-2.68, 8.89, 8.25], [2.85, 15.01, 9.27], [-0.87, 2.6, 9.81], [-3.47, 7.52, 10.74], [3.38, 12.44, 10.8], [-0.81, 6.39, 11.0], [0.88, 18.52, 10.93], [0.77, 12.45, 12.06], [4.3, 9.98, 12.2], [0.0, 14.94, 13.35], [0.0, 9.96, 13.35], [2.72, 16.07, 13.35], [4.32, 13.81, 13.35], [2.72, 9.96, 14.48], [-0.8, 7.47, 14.71], [3.52, 12.45, 15.84], [-3.52, 7.47, 15.84], [-0.8, 1.36, 15.84], [0.8, 13.58, 15.84], [0.8, 17.43, 16.97], [-2.72, 4.98, 17.2], [0.0, 9.96, 18.33], [0.0, 14.94, 18.33], [2.72, 11.09, 18.33], [-2.72, 8.83, 18.33], [2.72, 14.94, 19.46], [-0.8, 2.49, 19.7], [-3.52, 7.47, 20.82], [3.52, 12.45, 20.82], [-0.8, 6.34, 20.82], [0.8, 18.56, 20.82], [0.8, 12.45, 21.95], [4.32, 9.96, 22.19], [0.0, 14.94, 23.31], [0.0, 9.96, 23.31], [2.72, 16.07, 23.31], [-2.72, 3.85, 23.31], [2.72, 9.96, 24.45], [-0.83, 7.47, 24.76], [3.48, 12.43, 25.93], [-3.48, 7.54, 25.9], [-0.88, 1.41, 25.74], [0.82, 13.55, 25.75], [0.85, 17.21, 26.96], [-2.74, 4.89, 27.55], [-0.11, 10.2, 28.24], [-0.13, 14.71, 28.26], [2.77, 10.9, 28.45], [-2.85, 9.04, 28.36], [2.49, 14.27, 29.59], [0.94, 1.78, 50.49], [0.55, 4.54, 49.14], [2.12, 3.44, 47.88], [-0.62, 2.88, 47.94], [0.95, 1.78, 46.68], [0.55, 4.54, 45.37], [0.94, 1.77, 43.24], [0.55, 4.54, 41.93], [2.11, 3.43, 40.67], [-0.62, 2.88, 40.71], [0.94, 1.77, 39.45], [0.55, 4.54, 38.15], [0.94, 1.77, 36.01], [0.54, 4.51, 34.74], [2.07, 3.43, 33.43], [-0.62, 2.86, 33.5], [0.9, 1.74, 32.25], [0.15, 4.49, 30.73], [-2.19, 3.99, 50.49], [-2.58, 6.76, 49.14], [-1.01, 5.65, 47.88], [3.29, 15.06, 47.94], [-2.18, 4.0, 46.68], [-2.58, 6.75, 45.37], [-2.19, 3.98, 43.24], [-2.58, 6.75, 41.93], [-1.02, 5.64, 40.67], [3.29, 15.05, 40.71], [-2.19, 3.99, 39.45], [-2.58, 6.75, 38.15], [-2.19, 3.98, 36.01], [-2.6, 6.73, 34.72], [-1.02, 5.62, 33.49], [3.26, 15.06, 33.49], [-2.23, 3.99, 32.24], [-2.47, 6.8, 31.03], [1.73, 16.17, 50.49], [-5.71, 8.97, 49.14], [-4.14, 7.86, 47.88], [0.16, 17.27, 47.94], [1.73, 16.17, 46.68], [-5.71, 8.97, 45.37], [1.72, 16.16, 43.24], [-5.71, 8.97, 41.93], [-4.15, 7.86, 40.67], [0.16, 17.26, 40.71], [1.72, 16.16, 39.45], [-5.71, 8.97, 38.15], [1.72, 16.16, 36.01], [-5.72, 8.95, 34.72], [-4.14, 7.88, 33.46], [0.12, 17.29, 33.48], [1.77, 16.18, 32.19], [-5.84, 8.89, 30.82], [5.64, 8.42, 50.49], [5.25, 11.18, 49.14], [6.81, 10.08, 47.88], [4.08, 9.52, 47.94], [5.65, 8.42, 46.68], [5.24, 11.18, 45.37], [5.63, 8.41, 43.24], [5.24, 11.18, 41.93], [6.81, 10.07, 40.67], [4.07, 9.52, 40.71], [5.64, 8.41, 39.45], [5.24, 11.18, 38.15], [5.63, 8.41, 36.01], [5.21, 11.19, 34.68], [6.8, 10.07, 33.44], [4.08, 9.53, 33.49], [5.65, 8.43, 32.22], [5.39, 11.26, 30.9], [2.51, 10.63, 50.49], [2.12, 13.4, 49.14], [3.68, 12.29, 47.88], [0.95, 11.74, 47.94], [2.52, 10.64, 46.68], [2.11, 13.39, 45.37], [2.5, 10.62, 43.24], [2.11, 13.39, 41.93], [3.68, 12.28, 40.67], [0.94, 11.73, 40.71], [2.51, 10.63, 39.45], [2.11, 13.39, 38.15], [2.5, 10.62, 36.01], [2.07, 13.36, 34.67], [3.64, 12.3, 33.4], [0.93, 11.72, 33.48], [2.49, 10.51, 32.21], [-0.65, 12.51, 29.12], [-0.62, 12.85, 50.49], [-1.01, 15.61, 49.14], [0.55, 14.5, 47.88], [-2.18, 13.95, 47.94], [-0.62, 12.85, 46.68], [-1.02, 15.61, 45.37], [-0.63, 12.84, 43.24], [-1.02, 15.61, 41.93], [0.55, 14.5, 40.67], [-2.19, 13.94, 40.71], [-0.62, 12.84, 39.45], [-1.02, 15.61, 38.15], [-0.63, 12.84, 36.01], [-0.98, 15.62, 34.67], [0.58, 14.49, 33.34], [-2.15, 13.94, 33.5], [-0.71, 12.77, 32.26], [-0.92, 15.61, 30.7], [3.29, 5.1, 50.49], [2.9, 7.86, 49.14], [4.47, 6.76, 47.88], [1.73, 6.2, 47.94], [3.3, 5.1, 46.68], [2.9, 7.86, 45.37], [3.29, 5.09, 43.24], [2.89, 7.86, 41.93], [4.46, 6.75, 40.67], [1.72, 6.2, 40.71], [3.29, 5.09, 39.45], [2.9, 7.86, 38.15], [3.29, 5.09, 36.01], [2.9, 7.82, 34.71], [4.49, 6.75, 33.43], [1.7, 6.17, 33.53], [3.3, 5.09, 32.26], [2.79, 7.93, 31.09], [0.16, 7.31, 50.49], [-0.23, 10.08, 49.14], [1.34, 8.97, 47.88], [-1.4, 8.42, 47.94], [0.17, 7.32, 46.68], [-0.23, 10.07, 45.37], [0.16, 7.3, 43.24], [-0.24, 10.07, 41.93], [1.33, 8.96, 40.67], [-1.41, 8.41, 40.71], [0.16, 7.31, 39.45], [-0.23, 10.07, 38.15], [0.16, 7.3, 36.01], [-0.23, 10.07, 34.76], [1.32, 8.98, 33.49], [-1.39, 8.41, 33.54], [0.13, 7.29, 32.32], [-0.19, 9.87, 30.88], [-2.97, 9.53, 50.49], [-3.36, 12.29, 49.14], [-1.79, 11.18, 47.88], [-4.53, 10.63, 47.94], [-2.96, 9.53, 46.68], [-3.36, 12.29, 45.37], [-2.97, 9.52, 43.24], [-3.37, 12.29, 41.93], [-1.8, 11.18, 40.67], [-4.54, 10.62, 40.71], [-2.97, 9.52, 39.45], [-3.36, 12.29, 38.15], [-2.97, 9.52, 36.01], [-3.41, 12.25, 34.68], [-1.78, 11.14, 33.47], [-4.57, 10.6, 33.51], [-2.98, 9.48, 32.24], [-3.29, 12.21, 31.14]], "largest_force_eV_per_A": 0.025}, "notes_on_the_results": {"warnings": ["MgTe₂'s bare levels, and so the dipole, are those of its partly filled plane, and may be far from a real surface's. So may the line-up, where the crystals hardly bond.", "The joined cell has rearranged, moving an atom of Cl in BiOCl by 3.4 Å, and another search could end elsewhere.", "The crystals have begun to react or mix, and the values include that. These atoms have lost at least half of their shortest bonds to their own crystal, and are bonded to the other: 1 Cl of BiOCl (from Bi to Mg).", "The comparison with measurements had no search of the whole zone, and took every spin–orbit shift from r²SCAN, so it doesn't test how the edges of BiOCl are found here."]}, "run_times": ["structure search with the learned potential PET-MAD and D3 (270 atoms): 635 s on 16 vCPUs (Intel Xeon).", "r²SCAN+rVV10 potentials and edges of a bulk crystal in our DFT code, 2 runs (6 to 12 atoms): 4 to 6 s each on 16 vCPUs (AMD EPYC).", "HSE06 band edges of a bulk crystal in our DFT code, 2 runs (6 to 12 atoms): 6 to 18 s each on 16 vCPUs (AMD EPYC).", "r²SCAN+rVV10 relaxation of a slab in our DFT code, 3 runs (108 to 270 atoms): 210 to 2,291 s each on 16 vCPUs (Intel Xeon).", "r²SCAN+rVV10 single point of a slab in our DFT code, 3 runs (108 to 270 atoms): 106 to 654 s each on 16 vCPUs (Intel Xeon).", "HSE06 band edges of MgTe₂, at listed points and over the zone, in our DFT code (12 atoms): 14 s on 16 vCPUs (AMD EPYC).", "HSE06 band edges of BiOCl, at listed points and over the zone, in our DFT code (6 atoms): 12 s on 16 vCPUs (AMD EPYC).", "HSE06 band edges of BiOCl over the zone, without and with spin–orbit coupling, each started from r²SCAN, in our DFT code (6 atoms): 32 s on 16 vCPUs (Intel Xeon)."]}